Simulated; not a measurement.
{"formula": "C6H18Br4N2Po", "space_group": "Cc", "property": "Bader charges", "method": {"name": "r²SCAN+rVV10, with Bader's analysis of the density", "program": "our DFT code", "known_error": "In our tests on over 100 crystals, our DFT code's and VASP's mean charges of an element differed by 0.01 e in the median, and by about 0.3 e at most, in perchlorates, where our DFT code's match a calculation with all the electrons."}, "notes": ["Sites are numbered by element in the order of the structure's list, and are given only where an element's atoms differ by 0.05 e or more.", "A Bader charge is not an oxidation state: in a salt it's usually smaller, and in an alloy it also counts how the atoms share the space.", "Our own script averages the atoms' charges, and gives any maximum of the density on a bond between two like atoms of a non-metal or metalloid to those atoms.", "The values leave out spin–orbit coupling.", "The remaining notes are on the crystal's structure and ground state.", "Nearly all the compounds of Po from which the hull is built are copies of like elements' compounds, so a missing competing phase is likelier than usual.", "In a crystal of molecules, the gap in r²SCAN+rVV10 was typically 35 to 45% narrower than by G₀W₀ in our tests."], "caution": "The crystal's structure or ground state is in some doubt; see the notes after the results.", "values": {"mean_charges_e": {"N": -1.11, "H": 0.18, "C": 0.1, "Po": 0.81, "Br": -0.59}, "charges_of_unlike_sites_e": {"H1": 0.47, "H2": 0.46, "H3": 0.49, "H4": 0.46, "H5": 0.08, "H6": 0.03, "H7": 0.06, "H8": 0.03, "H9": 0.03, "H10": 0.02, "H11": 0.0, "H12": 0.0, "H13": 0.0, "H14": 0.01, "H15": 0.07, "H16": 0.07, "H17": 0.47, "H18": 0.46, "C1": 0.27, "C2": 0.01, "C3": 0.02, "C4": -0.03, "C5": 0.06, "C6": 0.27}, "mean_basin_volumes_Å3": {"N": 12.8, "H": 5.7, "C": 8.2, "Po": 34.9, "Br": 39.4}}, "structure": {"cell": {"a": 22.585, "b": 6.923, "c": 10.439, "beta": 110.36}, "sites": [["N", "4a", 0, 0.1511, 0], ["N", "4a", 0.1984, 0.2254, 0.9231], ["H", "4a", 0.0467, 0.1912, 1.0423], ["H", "4a", 0.1712, 0.1373, -0.0407], ["H", "4a", 0.1816, 0.2138, 0.8182], ["H", "4a", 0.1911, 0.3651, -0.0531], ["H", "4a", 0.2686, 0.0155, -0.0351], ["H", "4a", 0.2621, 0.1585, 0.1833], ["H", "4a", 0.2909, 0.2472, 0.9242], ["H", "4a", 0.2895, 0.3788, 0.1421], ["H", "4a", 0.3086, 0.324, 0.3826], ["H", "4a", 0.3616, 0.0023, 0.2295], ["H", "4a", 0.3577, 0.1355, 0.4762], ["H", "4a", 0.3876, 0.171, 0.1353], ["H", "4a", 0.3789, 0.378, 0.5174], ["H", "4a", 0.3958, 0.4248, 0.2975], ["H", "4a", 0.4632, 0.0697, 0.4549], ["H", "4a", 0.4838, 0.1828, 0.3244], ["H", "4a", 0.4853, 0.3639, 0.5827], ["H", "4a", 0.4979, 0.4815, 0.4539], ["C", "4a", 0.2667, 0.1701, -0.0171], ["C", "4a", 0.2925, 0.2219, 0.1328], ["C", "4a", 0.3605, 0.1561, 0.2039], ["C", "4a", 0.3576, 0.2789, 0.4322], ["C", "4a", 0.3934, 0.2764, 0.3323], ["C", "4a", 0.461, 0.2049, 0.3997], ["Po", "4a", 0.1047, 0.2607, 0.4501], ["Br", "4a", 0.0578, 0.2776, 0.666], ["Br", "4a", 0.1498, 0.2302, 0.2285], ["Br", "4a", 0.2304, 0.2733, 0.6263], ["Br", "4a", 0.4748, 0.2675, 0.7841]], "relaxed_in": "r²SCAN+rVV10", "starting_structure": "a guess, made by putting other elements into another crystal's structure, with its cell estimated from like compounds, by learned potentials and a fit to DFT's volumes"}, "ground_state": {"method": "r²SCAN+rVV10", "program": "our DFT code", "energy_above_hull_meV_per_atom": 60, "magnetic_order": "none"}, "notes_on_the_results": {"notes": ["The basins leave out 3% of the cell, where the density is under 0.001 electrons per bohr³.", "The remaining notes are on the crystal's structure and ground state.", "The crystal's relaxation moved far from the starting structure."]}, "run_times": {"this_property": ["Our DFT code, r²SCAN+rVV10 single point with Bader charges (62 atoms, 72 k-points): 63 s on 16 vCPUs (Intel Xeon)."]}}